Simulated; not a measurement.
{"formula": "AgGa5Te8", "space_group": "C2", "property": "Seebeck coefficient against doping and temperature", "of": {"carriers": "electrons"}, "method": {"name": "Boltzmann equation at a constant relaxation time, on HSE06's bands with spin–orbit coupling, as our own script fitted them to its levels and r²SCAN's", "program": "The DFT code and BoltzTraP2 26.3.1", "known_error": "In our tests on 16 doped crystals with gaps under 1 eV in r²SCAN, it missed 66 measured coefficients by 20 μV/K in the median, and nine in ten by under 70. Our checks add no k-points between the lines that a note describes, so a value can occasionally be off by several times what they show, above all where many bands cross near an edge, as in a supercell."}, "notes": ["Each mass is that of one parabolic band with as many electrons and the same conductivity or Seebeck coefficient. Those are of the electrons alone, and count the undoped crystal's own among them.", "The values without an axis are for grains of all orientations side by side. In so low a symmetry the axes are the conductivity's principal ones, which are found anew at each doping and temperature.", "While one sign of carrier conducts, the coefficient depends on how the relaxation time changes with energy, and not on its length. The second set of values has scattering in proportion to the density of states, which in doped crystals missed measurements by more, nearly always falling short, and sometimes had the wrong sign.", "Doping only moves the Fermi level in the static crystal's bands, which is crude at 10²¹ per cm³. Phonon drag and polarons are left out, and whether the crystal can be so doped or so heated isn't calculated.", "The remaining notes are on the crystal's structure and ground state.", "The ground state's two gaps alone don't show whether spin–orbit coupling has inverted the bands.", "r²SCAN+rVV10 puts Cu's and Ag's filled d levels too high, so such a compound's gap is typically 0.6 to 1.1 eV too narrow, and can close.", "With spin–orbit coupling a gap in r²SCAN+rVV10 is usually too narrow, unless the bands are inverted, so it needn't be nearer the real one than the gap without."], "caution": "Some of these results are doubtful; see the notes after them.", "structure": {"cell": {"a": 8.497, "b": 11.877, "c": 8.516, "beta": 90.36}, "sites": [["Ag", "2a", 0, 0, 0], ["Ga", "2a", 0, 0.4835, 0], ["Ga", "2b", 0, 0.01, 0.5], ["Ga", "2b", 0, 0.4949, 0.5], ["Ga", "4c", 0.2358, 0.2465, 0.2515], ["Te", "4c", 0.0073, 0.6277, 0.2477], ["Te", "4c", 0.0265, 0.1368, 0.7435], ["Te", "4c", 0.2435, 0.8669, 0.4822], ["Te", "4c", 0.2477, 0.3569, 0.9876]], "relaxed_in": "r²SCAN+rVV10", "starting_structure": "a guess, made by putting other elements into another crystal's structure, and relaxing or resizing it with learned potentials"}, "values": {"net_doping_per_cm3": [1e+18, 1e+19, 1e+20, 1e+21], "seebeck_coefficient_microvolt_per_K": {"300 K": [-266, -117, -50, null], "600 K": [-390, -216, -97, null], "900 K": [-323, -284, -137, null]}, "seebeck_coefficient_with_scattering_by_density_of_states_microvolt_per_K": {"300 K": [-207, -47, -17, null], "600 K": [-296, -117, -33, null], "900 K": [-310, -176, -53, null]}, "seebeck_coefficient_by_axis_microvolt_per_K": {"best conducting": {"300 K": [-268, -115, -48, null], "600 K": [-386, -210, -93, null], "900 K": [-345, -278, -135, null]}, "second": {"300 K": [-264, -116, -54, null], "600 K": [-393, -221, -103, null], "900 K": [-305, -292, -146, null]}, "third": {"300 K": [-266, -119, -50, null], "600 K": [-394, -220, -95, null], "900 K": [-308, -283, -131, null]}}, "conductivity_over_relaxation_time_1e18_per_ohm_m_s": {"300 K": [0.16, 1.4, 11, null], "600 K": [0.14, 1.3, 10, null], "900 K": [0.2, 1.2, 9.6, null]}, "conductivity_over_relaxation_time_by_axis_1e18_per_ohm_m_s": {"best conducting": {"300 K": [0.22, 2.0, 13, null], "600 K": [0.18, 1.7, 12, null], "900 K": [0.25, 1.5, 12, null]}, "second": {"300 K": [0.14, 1.2, 9.6, null], "600 K": [0.12, 1.1, 9.4, null], "900 K": [0.18, 1.0, 8.9, null]}, "third": {"300 K": [0.13, 1.2, 9.2, null], "600 K": [0.11, 1.1, 8.7, null], "900 K": [0.17, 0.97, 8.0, null]}}, "undoped_seebeck_coefficient_microvolt_per_K": {"300 K": -447, "600 K": -276, "900 K": -204}, "undoped_seebeck_coefficient_with_scattering_by_density_of_states_microvolt_per_K": {"300 K": -807, "600 K": -458, "900 K": -321}, "undoped_seebeck_coefficient_by_axis_microvolt_per_K": {"best conducting": {"300 K": null, "600 K": -329, "900 K": -256}, "second": {"300 K": -410, "600 K": -225, "900 K": -162}, "third": {"300 K": -475, "600 K": -250, "900 K": -174}}, "undoped_conductivity_over_relaxation_time_1e18_per_ohm_m_s": {"300 K": 1.5e-05, "600 K": 0.011, "900 K": 0.14}, "undoped_conductivity_over_relaxation_time_by_axis_1e18_per_ohm_m_s": {"best conducting": {"300 K": 2e-05, "600 K": 0.014, "900 K": 0.17}, "second": {"300 K": 1.4e-05, "600 K": 0.01, "900 K": 0.13}, "third": {"300 K": 1.2e-05, "600 K": 0.0095, "900 K": 0.12}}, "undoped_carriers_of_each_sign_per_cm3": {"300 K": 67000000000000.0, "600 K": 6.1e+16, "900 K": 9e+17}, "fermi_level_above_the_conduction_band_bottom_eV": {"300 K": [-0.01, 0.09, 0.27, null], "600 K": [-0.09, 0.05, 0.26, null], "900 K": [-0.17, -0.02, 0.23, null]}, "conductivity_mass_in_electron_masses": {"300 K": [0.17, 0.19, 0.27, null], "600 K": [0.2, 0.22, 0.28, null], "900 K": [0.24, 0.25, 0.29, null]}, "seebeck_mass_in_electron_masses": {"300 K": [0.17, 0.2, 0.37, null], "600 K": [0.23, 0.26, 0.37, null], "900 K": [0.29, 0.31, 0.39, null]}, "highest_power_factor_over_relaxation_time_1e10_W_per_m_K2_s": {"300 K": 2.8, "600 K": 9.5, "900 K": 18}, "doping_at_that_power_factor_per_cm3": {"300 K": 5e+19, "600 K": 1e+20, "900 K": 2e+20}, "seebeck_coefficient_at_that_power_factor_microvolt_per_K": {"300 K": -68, "600 K": -98, "900 K": -116}, "with_a_coefficient_of_at_least_100_microvolt_per_K": {"highest_power_factor_over_relaxation_time_1e10_W_per_m_K2_s": {"300 K": 2.2, "600 K": 9.5}, "doping_at_that_power_factor_per_cm3": {"300 K": 2e+19, "600 K": 9e+19}, "seebeck_coefficient_at_that_power_factor_microvolt_per_K": {"300 K": -101, "600 K": -100}}, "gap_of_these_bands_eV": 0.56}, "ground_state": {"method": "r²SCAN+rVV10", "program": "dft", "energy_above_hull_meV_per_atom": 0, "magnetic_order": "none"}, "notes_on_the_results": {"notes": ["The bands are r²SCAN's, corrected by a fit to HSE06's own levels at 35 k-points. Near the edges the fit misses a point that is left out of it by about 3 meV, on average.", "The bands have a gap of 0.56 eV, against a gap of 0.20 eV in r²SCAN with spin–orbit coupling. HSE06 was made self-consistent on a thin k-mesh, which can widen a narrow gap by about 0.05 eV.", "Within 0.3 eV of their bottom, the conduction bands have minima at Γ (one valley) and at the zone-boundary point k = (0, 1, 0) (one valley, 0.13 eV higher). Here k is in the reciprocal axes of the conventional cell. Valleys with a barrier of under 15 meV between them count as one. Where two bands cross, the interpolation can make the crossing look like a valley.", "The sums count the calculated bands' states within 1.2 eV of the band edges, with BoltzTraP2's limit on the Fermi function's argument (fd._FD_XMAX) set to 60. For the second set, our script finds the mean squared velocity at each energy in bins of 0.005 meV, on up to eight randomly shifted k-meshes.", "BoltzTraP2 interpolated the bands from 1,072 k-points that symmetry leaves distinct, and misses further points near the edges by about 1 meV. The crystal's lattice planes lie up to 8.5 Å apart, so each k-point near a band edge was put on a line of 20 across the zone, at right angles to those planes. As a check, the sums were repeated with lines of half as many, and with a Fourier series that is smoother from one line to the next, each time with other random shifts. That changes the given tables of Seebeck coefficients and conductivities by 5% or less, with a coefficient's size taken as at least 86 μV/K and at most 500. Any that it changes by over 5%, or doesn't give, is null, as is an axis's coefficient wherever its conductivity is. So is any mass or power factor that rests on one, or itself changes by over 10%, or whose best doping isn't settled.", "The undoped crystal's own electrons and holes change the coefficient by 10 μV/K or more up to 10¹⁸ per cm³ at 900 K, and the second set's often at heavier doping and lower temperature too. Those values hang on the gap, and on giving electrons and holes the same relaxation time.", "The undoped values hang on the gap, and the coefficient above all on the assumption that electrons and holes have the same relaxation time. At 300 and 600 K they hold only for a perfect crystal, since a real one's defects can outnumber so few carriers.", "A Seebeck coefficient is also null where the Fermi level would lie over 0.5 eV beyond the gap, which wasn't calculated.", "The highest power factor is sought among the dopings of 10¹⁷ to 10²¹ per cm³ that give the coefficient the carriers' own sign, and leave the Fermi level within 0.5 eV of the gap. At 300 and 600 K its coefficient is under 100 μV/K in size, so the carriers' own conduction of heat would leave a poor thermoelectric.", "The remaining notes are on the crystal's structure and ground state.", "An estimate puts this formula's other structure higher. It rests on a stored DFT result in the DFT code's r²SCAN, shifted by a fit to the scale of the DFT code's r²SCAN+rVV10. Only the shift depends on a structure that a learned potential relaxed."]}, "run_times": {"this_property": ["r²SCAN single point (14 atoms, 24 k-points): 19 s on 4 vCPUs (AMD EPYC).", "r²SCAN single point (14 atoms, 5×5×5 k-mesh): 33 s on 16 vCPUs (Intel Xeon).", "r²SCAN single point with band energies, 2 runs (14 atoms, 63 k-points): 20 s (bands at 13 k-points) and 42 s (bands at 113 k-points) on 16 vCPUs (AMD EPYC).", "r²SCAN single point with band energies (14 atoms, 63 k-points, bands at 5 k-points): 43 s on 4 vCPUs (AMD EPYC).", "r²SCAN+SOC single point with band energies, 7 runs (14 atoms, 48 k-points): from 19 s (bands at 5 k-points) to 2.0 min (bands at 58 k-points) on 16 vCPUs, summing to 7.2 min.", "Gaussian-process model of a hybrid's correction to the bands, 3 runs: 2 s each on 4 vCPUs (AMD EPYC), summing to 6 s.", "HSE06+SOC single point with band energies, 3 runs (14 atoms, 8 k-points, light settings): from 4.5 min (bands at 9 k-points) to 6.9 min (bands at 12 k-points) on 32 vCPUs (Intel Xeon), summing to 16 min.", "r²SCAN+SOC single point with band energies, 12 runs (14 atoms, 48 k-points): from 2.2 min (bands at 74 k-points) to 8.4 min (bands at 73 k-points) on 16 vCPUs (Intel Xeon), summing to 49 min.", "BoltzTraP2, band interpolation and Boltzmann transport, 3 runs (14 atoms, 18 bands): from 53 s to 1.7 min (both of those: 1,072 irreducible k-points) on 4 vCPUs (AMD EPYC), summing to 3.8 min.", "BoltzTraP2, band interpolation and search for valleys (14 atoms, 18 bands, 197 irreducible k-points): 15 s on 4 vCPUs (AMD EPYC).", "Together these used 25 vCPU-hours."]}}